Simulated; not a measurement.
{"material": "amorphous Ge₂₃Si₁₆As₇Se₂₉.₇S₂₄.₃", "family": "chalcogenide glasses", "design": {"Ge": 23, "As": 7, "Sb": 0, "Si": 16, "Ga": 0, "chalcogens": {"Se": 55, "S": 45}}, "nominal_atomic_percent": {"Ge": 23, "Si": 16, "As": 7, "Se": 29.7, "S": 24.3}, "method": "One small cell of this glass, which a learned potential quenched from the melt. r²SCAN-D3 in the DFT code relaxed the atoms without spin, in a cell whose volume the potential had set, and HSE06 was run on the result. A gap lies between a cell's highest filled and lowest empty levels at Γ. The gap without tail states leaves about four orbitals per hundred atoms out of each band. The formation energy is from the elements' crystals, with no correction. The quench is many orders of magnitude faster than any real melt's, and the glass has no hydrogen or pores, so a deposited film may be denser or lighter. This composition may crystallise or unmix when it is really melted. In tests r²SCAN-D3 lowered the potential's resting cells by 20 to 75 meV/atom, so the potential's structures are approximate.", "check_against_measurements": "None of these values has been checked against measurements.", "atoms_in_the_cell": {"As": 4, "Ge": 18, "S": 19, "Se": 23, "Si": 13}, "shows_crystalline_order": false, "formation_energy_ev_per_atom": -0.297, "r2scan_gap_ev": 1.205, "r2scan_gap_without_tail_states_ev": 1.952, "hse06_gap_ev": 1.608, "hse06_gap_without_tail_states_ev": 2.443, "relaxation": {"converged": true, "steps": 10, "energy_change_ev": -1.431, "largest_force_left_ev_per_angstrom": 0.034}, "structure_from_the_learned_potential": {"cubic_cell_side_angstrom": 12.976, "positions_angstrom": {"As": [[10.597, 3.704, 0.455], [7.051, 1.176, 10.686], [10.375, 7.522, 12.045], [8.397, 6.241, 11.19]], "Ge": [[9.921, 11.748, 12.212], [3.802, 4.186, 6.338], [4.65, 10.463, 3.99], [5.222, 2.753, 9.986], [9.276, 9.467, 0.174], [6.942, 1.783, 6.719], [0.637, 2.3, 7.002], [11.432, 10.902, 3.093], [3.217, 2.153, 11.465], [3.574, 10.84, 12.017], [6.444, 1.988, 4.172], [11.186, 5.495, 5.946], [11.46, 0.133, 8.395], [10.681, 6.096, 1.049], [5.925, 5.227, 9.865], [7.493, 0.126, 8.49], [9.651, 5.761, 9.072], [12.489, 6.078, 2.854]], "S": [[11.735, 4.014, 3.882], [5.68, 11.782, 7.972], [2.003, 12.05, 0.765], [2.862, 12.189, 10.202], [11.584, 12.267, 0.973], [0.489, 4.826, 6.769], [2.091, 4.046, 9.819], [3.932, 9.27, 2.177], [0.689, 2.534, 1.518], [2.112, 4.96, 3.178], [5.02, 9.167, 5.789], [7.032, 8.661, 8.573], [7.175, 3.506, 0.419], [1.415, 1.831, 4.805], [8.871, 2.519, 10.453], [5.098, 5.88, 7.642], [5.028, 12.527, 12.745], [5.68, 4.383, 4.76], [8.404, 10.171, 6.075]], "Se": [[0.177, 11.517, 7.885], [0.016, 10.147, 11.282], [10.565, 7.87, 8.154], [8.389, 12.908, 0.728], [12.534, 0.912, 10.414], [12.025, 7.43, 4.726], [0.932, 7.206, 9.545], [9.491, 11.825, 8.902], [2.557, 11.557, 4.315], [0.317, 9.291, 1.996], [11.224, 1.743, 6.695], [4.391, 6.688, 11.132], [6.861, 9.422, 0.069], [8.79, 2.502, 3.722], [11.437, 4.256, 9.773], [8.682, 6.074, 2.376], [6.442, 11.781, 3.197], [8.129, 3.827, 7.458], [3.991, 3.516, 0.376], [4.669, 2.111, 7.652], [9.673, 9.33, 2.516], [8.061, 6.843, 5.479], [1.084, 5.883, 12.841]], "Si": [[6.739, 5.249, 6.407], [6.502, 10.092, 7.048], [8.687, 3.845, 1.901], [0.173, 10.985, 0.399], [2.249, 10.539, 2.326], [8.742, 4.004, 11.979], [1.979, 4.188, 1.131], [0.74, 3.311, 3.513], [0.375, 5.108, 8.896], [0.765, 11.972, 10.047], [6.566, 11.56, 0.859], [8.561, 8.322, 7.167], [2.282, 5.914, 10.862]]}}, "structure_relaxed_by_dft": {"cubic_cell_side_angstrom": 12.976, "positions_angstrom": {"As": [[10.603, 3.543, 0.4], [6.947, 1.295, 10.626], [10.557, 7.486, 12.093], [8.516, 6.306, 11.253]], "Ge": [[10.05, 11.779, 12.282], [3.738, 4.233, 6.357], [4.778, 10.41, 4.035], [5.06, 2.813, 9.959], [9.425, 9.458, 0.209], [6.65, 1.727, 6.511], [0.645, 2.403, 7.094], [11.352, 10.831, 3.284], [2.939, 2.307, 11.385], [3.544, 10.694, 12.011], [6.106, 2.026, 3.941], [11.002, 5.757, 6.249], [11.394, 0.247, 8.515], [10.659, 5.929, 0.957], [6.036, 5.189, 9.746], [7.393, 0.256, 8.399], [9.629, 5.522, 9.081], [12.149, 5.986, 3.012]], "S": [[11.642, 3.934, 3.933], [5.75, 11.672, 8.007], [2.102, 11.944, 0.863], [2.834, 12.162, 10.292], [11.592, 12.22, 1.188], [0.383, 4.866, 6.901], [2.275, 4.263, 9.717], [3.968, 9.148, 2.315], [0.774, 2.557, 1.445], [1.672, 5.238, 3.006], [5.073, 9.098, 5.829], [7.128, 8.527, 8.549], [7.13, 3.441, 0.32], [1.527, 2.104, 4.858], [8.859, 2.558, 10.382], [5.155, 5.827, 7.573], [5.125, 12.284, 12.597], [5.541, 4.406, 4.653], [8.477, 10.116, 6.044]], "Se": [[0.001, 11.474, 8.022], [12.971, 10.174, 11.408], [10.703, 7.816, 8.029], [8.356, 12.859, 0.733], [12.592, 0.963, 10.501], [12.104, 7.474, 4.801], [1.21, 7.373, 9.368], [9.394, 11.981, 8.845], [2.681, 11.571, 4.405], [0.381, 9.314, 2.088], [11.223, 1.813, 6.806], [4.602, 6.768, 11.078], [7.012, 9.259, 0.052], [8.518, 2.383, 3.627], [11.682, 4.54, 10.163], [8.725, 5.949, 2.331], [6.574, 11.643, 3.145], [7.977, 3.572, 7.264], [3.933, 3.714, 0.277], [4.461, 2.088, 7.608], [9.703, 9.309, 2.597], [8.113, 6.784, 5.445], [1.131, 6.061, 12.704]], "Si": [[6.747, 5.152, 6.275], [6.591, 9.994, 7.063], [8.671, 3.704, 1.799], [0.198, 11.004, 0.506], [2.345, 10.481, 2.485], [8.743, 4.011, 11.981], [1.922, 4.328, 0.993], [0.642, 3.324, 3.441], [0.44, 5.256, 8.98], [0.743, 11.987, 10.11], [6.662, 11.378, 0.777], [8.67, 8.265, 7.115], [2.496, 6.121, 10.816]]}}, "run_times": ["a learned potential's quench at 0.5 K/ps in LAMMPS, 4 melts to a run, 4 runs (399 to 400 atoms): 4,728 to 6,853 s each on 4 vCPUs (AMD EPYC, Intel Xeon).", "a learned potential's quench of 6 small cells in LAMMPS (82 atoms): 358 s on 4 vCPUs (AMD EPYC).", "r²SCAN-D3 relaxation, 6 runs (77 to 83 atoms): 83 to 392 s each on 16 vCPUs (AMD EPYC, Intel Xeon).", "r²SCAN-D3 single point, 6 runs (77 to 83 atoms): 11 to 19 s each on 16 vCPUs (AMD EPYC, Intel Xeon).", "HSE06 single point, 6 runs (77 to 83 atoms): 22 to 50 s each on 16 vCPUs (AMD EPYC, Intel Xeon)."]}